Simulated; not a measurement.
{"formula": "RaCaSn", "space_group": "Pnma", "property": "Bader charges", "method": {"name": "r²SCAN, with Bader's analysis of the density", "program": "our DFT code", "known_error": "In our tests on over 100 crystals, our DFT code's and VASP's mean charges of an element differed by 0.01 e in the median, and by about 0.3 e at most, in perchlorates, where our DFT code's match a calculation with all the electrons."}, "notes": ["A Bader charge is not an oxidation state: in a salt it's usually smaller, and in an alloy it also counts how the atoms share the space.", "Our own script averages the atoms' charges, and gives any maximum of the density on a bond between two like atoms of a non-metal or metalloid to those atoms.", "The values leave out spin–orbit coupling.", "The remaining notes are on the crystal's structure and ground state.", "Nearly all the compounds of Ra from which the hull is built are copies of like elements' compounds, so a missing competing phase is likelier than usual."], "structure": {"cell": {"a": 9.12, "b": 5.396, "c": 9.761}, "sites": [["Ra", "4c", 0.0212, 0.25, 0.1795], ["Ca", "4c", 0.1417, 0.25, 0.5718], ["Sn", "4c", 0.2827, 0.25, 0.8917]], "relaxed_in": "r²SCAN", "starting_structure": "a guess, made by putting other elements into another crystal's structure, with its cell estimated from like compounds, by learned potentials and a fit to DFT's volumes"}, "values": {"mean_charges_e": {"Ra": 1.15, "Ca": 1.31, "Sn": -2.46}, "mean_basin_volumes_Å3": {"Ra": 38.4, "Ca": 18.0, "Sn": 63.7}}, "ground_state": {"method": "r²SCAN", "program": "our DFT code", "energy_above_hull_meV_per_atom": 0, "magnetic_order": "none"}, "notes_on_the_results": {"notes": ["The remaining notes are on the crystal's structure and ground state.", "At its size, the gap in r²SCAN is typically 20 to 40% too narrow, by our tests, and can be under half the real one."]}, "run_times": {"this_property": ["Our DFT code, r²SCAN single point with Bader charges (12 atoms, 90 k-points): 36 s on 4 vCPUs (AMD EPYC)."]}}